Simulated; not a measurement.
{"material": "V2B3", "structure_type": "space group Cmcm", "space_group": "Cmcm (63)", "method": "Plane-wave PAW DFT, on a perfect, fully ordered crystal. r²SCAN, PBEsol and RPBE each relaxed it at 0 K within its space group, and searched its primitive cell for a lower electronic or magnetic state. Each keeps its own lattice. The main method is r²SCAN, whose lattice and moments any further method takes, with no such search. Spin–orbit coupling is left out unless it's named. The values are thermal means at 295 K over the interpolated bands' Fermi surface, of both spins. ρλ is the resistivity times the mean free path if every state has the same path, and at equal specularity and reflection a lower one usually means that walls and grain boundaries cost less. Its mean is that of the mean conductivity. The ballistic conductance is per area of the named plane. Sheets are counted in the double-zone scheme where the space group sticks bands together. A separate HSE06 run did search for a lower state, and the doubts give its result. These values have no lab check of their own.", "conventional_cell_by_method": {"r²SCAN": {"a_A": 3.0221, "b_A": 18.3334, "c_A": 2.9694}, "PBEsol": {"a_A": 3.0009, "b_A": 18.292, "c_A": 2.9621}, "RPBE": {"a_A": 3.0574, "b_A": 18.5053, "c_A": 2.9958}}, "primitive_cell_in_r²SCAN": {"vectors_A": [[1.5111, -9.1667, 0.0], [1.5111, 9.1667, 0.0], [0.0, 0.0, 2.9694]], "fractional_sites": [["V", 0.9294, 0.0706, 0.25], ["V", 0.0706, 0.9294, 0.75], ["V", 0.2051, 0.7949, 0.25], ["V", 0.7949, 0.2051, 0.75], ["B", 0.6177, 0.3823, 0.25], ["B", 0.3823, 0.6177, 0.75], ["B", 0.5236, 0.4764, 0.25], ["B", 0.4764, 0.5236, 0.75], ["B", 0.331, 0.669, 0.25], ["B", 0.669, 0.331, 0.75]]}, "by_method": {"r²SCAN": {"rho_lambda_1e-16_ohm_m2": {"along a": 10.3, "along b": 13.0, "along c": 8.15, "mean": 10.1}, "ballistic_conductance_1e15_S_m2": {"(001)": 0.859, "(100)": 0.749, "(010)": 0.612, "(110)": 0.746, "(101)": 0.768, "(011)": 0.855, "(111)": 0.766, "mean over all planes": 0.741}, "area_of_both_spins_per_A2": 30.2, "mean_speed_1e5_m_s": 4.39, "states_per_eV_and_atom": 0.393}, "PBEsol": {"rho_lambda_1e-16_ohm_m2": {"along a": 10.6, "along b": 13.0, "along c": 7.81, "mean": 10.0}, "ballistic_conductance_1e15_S_m2": {"(001)": 0.887, "(100)": 0.739, "(010)": 0.615, "(110)": 0.736, "(101)": 0.779, "(011)": 0.882, "(111)": 0.778, "mean over all planes": 0.748}, "area_of_both_spins_per_A2": 30.5, "mean_speed_1e5_m_s": 4.33, "states_per_eV_and_atom": 0.395}, "RPBE": {"rho_lambda_1e-16_ohm_m2": {"along a": 10.6, "along b": 13.3, "along c": 8.11, "mean": 10.3}, "ballistic_conductance_1e15_S_m2": {"(001)": 0.858, "(100)": 0.732, "(010)": 0.603, "(110)": 0.729, "(101)": 0.761, "(011)": 0.854, "(111)": 0.759, "mean over all planes": 0.732}, "area_of_both_spins_per_A2": 29.8, "mean_speed_1e5_m_s": 4.09, "states_per_eV_and_atom": 0.428}, "r²SCAN with spin–orbit coupling": {"rho_lambda_1e-16_ohm_m2": {"along a": 10.3, "along b": 13.0, "along c": 8.16, "mean": 10.1}, "ballistic_conductance_1e15_S_m2": {"(001)": 0.858, "(100)": 0.75, "(010)": 0.613, "(110)": 0.747, "(101)": 0.768, "(011)": 0.854, "(111)": 0.766, "mean over all planes": 0.741}, "area_of_both_spins_per_A2": 30.2, "mean_speed_1e5_m_s": 4.38, "states_per_eV_and_atom": 0.393}, "LAK": {"rho_lambda_1e-16_ohm_m2": {"along a": 10.3, "along b": 12.9, "along c": 8.14, "mean": 10.1}, "ballistic_conductance_1e15_S_m2": {"(001)": 0.862, "(100)": 0.751, "(010)": 0.618, "(110)": 0.748, "(101)": 0.769, "(011)": 0.858, "(111)": 0.767, "mean over all planes": 0.744}, "area_of_both_spins_per_A2": 30.3, "mean_speed_1e5_m_s": 4.45, "states_per_eV_and_atom": 0.389}, "TASK": {"rho_lambda_1e-16_ohm_m2": {"along a": 10.3, "along b": 13.0, "along c": 8.24, "mean": 10.1}, "ballistic_conductance_1e15_S_m2": {"(001)": 0.853, "(100)": 0.752, "(010)": 0.612, "(110)": 0.748, "(101)": 0.765, "(011)": 0.849, "(111)": 0.764, "mean over all planes": 0.739}, "area_of_both_spins_per_A2": 30.1, "mean_speed_1e5_m_s": 4.55, "states_per_eV_and_atom": 0.378}, "HSE06": {"rho_lambda_1e-16_ohm_m2": {"along a": 10.3, "along b": 13.1, "along c": 8.49, "mean": 10.3}, "ballistic_conductance_1e15_S_m2": {"(001)": 0.832, "(100)": 0.745, "(010)": 0.608, "(110)": 0.741, "(101)": 0.753, "(011)": 0.827, "(111)": 0.752, "mean over all planes": 0.728}, "area_of_both_spins_per_A2": 29.7, "mean_speed_1e5_m_s": 5.29, "states_per_eV_and_atom": 0.32}}, "mean_rho_lambda": {"range_across_methods_as_percent_of_their_mean": 2.8, "over_copper's_in_the_same_functional": {"r²SCAN": 1.54, "PBEsol": 1.54, "RPBE": 1.48, "r²SCAN with spin–orbit coupling": 1.54, "LAK": 1.53, "TASK": 1.54, "HSE06": 1.57}}, "sheets_in_r²SCAN_at_0_K_with_at_least_1_percent_of_the_area": [{"copies": 1, "form": "open", "percent_of_the_area": 81.0, "mean_speed_1e5_m_s": 4.41}, {"copies": 1, "form": "open", "percent_of_the_area": 7.3, "mean_speed_1e5_m_s": 4.01}, {"copies": 1, "form": "open", "percent_of_the_area": 5.0, "mean_speed_1e5_m_s": 3.76}, {"copies": 2, "form": "closed, around holes", "percent_of_the_area": 3.5, "mean_speed_1e5_m_s": 5.0}, {"copies": 2, "form": "closed, around electrons", "percent_of_the_area": 2.6, "mean_speed_1e5_m_s": 3.37}], "percent_of_the_projected_states_within_0.1_eV_of_the_Fermi_level_in_r²SCAN": {"V d": 91, "B p": 8}, "notes_on_the_results": {"doubts": ["In HSE06 the program warned of a possible lower state, with a gap or unpaired spins, though true metals can get that warning too. A search of the primitive cell found none."]}, "run_times": ["r²SCAN relaxation of the crystal, with a search for lower electronic states, in the DFT code (10 atoms): 405 s on 32 vCPUs (AMD EPYC 9755).", "PBEsol relaxation of the crystal, with a search for lower electronic states, in the DFT code (10 atoms): 147 s on 32 vCPUs (AMD EPYC).", "RPBE relaxation of the crystal, with a search for lower electronic states, in the DFT code (10 atoms): 269 s on 32 vCPUs (AMD EPYC 9755).", "r²SCAN Fermi surface, in the DFT code (10 atoms): 44 s on 16 vCPUs (AMD EPYC).", "PBEsol Fermi surface, in the DFT code (10 atoms): 37 s on 16 vCPUs (Intel Xeon 6975P-C).", "RPBE Fermi surface, in the DFT code (10 atoms): 44 s on 16 vCPUs (AMD EPYC).", "r²SCAN with spin–orbit coupling Fermi surface, in the DFT code (10 atoms): 191 s on 16 vCPUs (Intel Xeon 6975P-C).", "LAK Fermi surface, in the DFT code (10 atoms): 74 s on 16 vCPUs (Intel Xeon).", "TASK Fermi surface, in the DFT code (10 atoms): 57 s on 16 vCPUs (Intel Xeon 6975P-C).", "HSE06 Fermi surface, in the DFT code (10 atoms): 153 s on 16 vCPUs (Intel Xeon 6975P-C).", "HSE06 Fermi surface after a search for lower electronic states, in the DFT code (10 atoms): 881 s on 16 vCPUs (AMD EPYC 9R45)."]}